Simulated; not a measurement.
{"series": "Ordered monolayers: R = 11-hydroxyundecyl; bare monoclinic HfO₂(001); 3.79 molecules per nm²", "what_changes": "the head", "about": "These values are gathered from the members' own records, and the series may have further members that aren't given here. A pair of members is compared in the methods that have both. The methods disagree on it if two put it in opposite orders, each by more than any stated margin, and it's otherwise too close to tell if one is within that margin. Signs are counted likewise. A percentage is null where the mean size is within the margin. Agreement between methods doesn't show that they're right.", "quantities": [{"quantity": "the energy of the equation, per molecule, in eV", "methods_and_checks": ["Plane-wave PAW DFT in VASP 6.6.1, at 0 K with no vibrations. rev-vdW-DF2 relaxed the structures, and r²SCAN+rVV10, optB88-vdW and BEEF-vdW are single points on those. These calculations missed our marks against measured monolayers, as their changes of work function are off by 69 to 87%, mostly too negative, and their energies are unchecked. A second, harder search of 55 random layers found a packing over 0.1 eV lower for 3 of them, by up to 0.3 eV (16%). It moved their changes of work function, which depend strongly on the packing, by about 0.14 eV (12%) on average, and by up to 1.6 eV."], "members": [{"member": "R–COOH → RCOO* + H*", "note": "One of the face's O has moved by 0.8 Å under the layer, and the values include that change of the face.", "rev-vdW-DF2": -3.25, "r²SCAN+rVV10": -3.56, "optB88-vdW": -3.78, "BEEF-vdW": -2.43}, {"member": "R–PO(OH)₂ → RPO₃H* + H*", "note": "One of the face's O has moved by 0.8 Å under the layer, and the values include that change of the face.", "rev-vdW-DF2": -4.29, "r²SCAN+rVV10": -4.69, "optB88-vdW": -4.85, "BEEF-vdW": -3.32}, {"member": "R–SH → RS* + H*", "rev-vdW-DF2": -2.4, "r²SCAN+rVV10": -2.67, "optB88-vdW": -2.85, "BEEF-vdW": -1.67}], "agreement": {"margin": 0.1, "all methods": {"on_each_member's_sign": {"agree": 3, "disagree": 0}, "on_each_pair's_order": {"agree": 3, "disagree": 0}}, "r²SCAN+rVV10 against rev-vdW-DF2": {"on_each_member's_sign": {"agree": 3, "disagree": 0}, "on_each_pair's_order": {"agree": 3, "disagree": 0}, "mean_difference": -0.327, "mean_absolute_difference_as_percent_of_the_mean_size": 9.9, "mean_absolute_difference_in_changes_between_members_as_percent_of_their_mean_size": 6.9}, "optB88-vdW against rev-vdW-DF2": {"on_each_member's_sign": {"agree": 3, "disagree": 0}, "on_each_pair's_order": {"agree": 3, "disagree": 0}, "mean_difference": -0.513, "mean_absolute_difference_as_percent_of_the_mean_size": 15.5, "mean_absolute_difference_in_changes_between_members_as_percent_of_their_mean_size": 5.8}, "BEEF-vdW against rev-vdW-DF2": {"on_each_member's_sign": {"agree": 3, "disagree": 0}, "on_each_pair's_order": {"agree": 3, "disagree": 0}, "mean_difference": 0.84, "mean_absolute_difference_as_percent_of_the_mean_size": 25.4, "mean_absolute_difference_in_changes_between_members_as_percent_of_their_mean_size": 12.7}}}, {"quantity": "the change of work function, in eV", "methods_and_checks": ["Plane-wave PAW DFT in VASP 6.6.1, at 0 K with no vibrations. rev-vdW-DF2 relaxed the structures, and r²SCAN+rVV10, optB88-vdW and BEEF-vdW are single points on those. These calculations missed our marks against measured monolayers, as their changes of work function are off by 69 to 87%, mostly too negative, and their energies are unchecked. A second, harder search of 55 random layers found a packing over 0.1 eV lower for 3 of them, by up to 0.3 eV (16%). It moved their changes of work function, which depend strongly on the packing, by about 0.14 eV (12%) on average, and by up to 1.6 eV."], "members": [{"member": "R–COOH → RCOO* + H*", "note": "One of the face's O has moved by 0.8 Å under the layer, and the values include that change of the face.", "rev-vdW-DF2": -2.14, "r²SCAN+rVV10": -2.2, "optB88-vdW": -2.15, "BEEF-vdW": -2.09}, {"member": "R–PO(OH)₂ → RPO₃H* + H*", "note": "One of the face's O has moved by 0.8 Å under the layer, and the values include that change of the face.", "rev-vdW-DF2": -1.83, "r²SCAN+rVV10": -1.86, "optB88-vdW": -1.84, "BEEF-vdW": -1.79}, {"member": "R–SH → RS* + H*", "rev-vdW-DF2": -1.31, "r²SCAN+rVV10": -1.3, "optB88-vdW": -1.3, "BEEF-vdW": -1.23}], "agreement": {"margin": 0.3, "all methods": {"on_each_member's_sign": {"agree": 3, "disagree": 0}, "on_each_pair's_order": {"agree": 2, "disagree": 0, "too_close_to_tell": 1}}, "r²SCAN+rVV10 against rev-vdW-DF2": {"on_each_member's_sign": {"agree": 3, "disagree": 0}, "on_each_pair's_order": {"agree": 3, "disagree": 0}, "mean_difference": -0.0267, "mean_absolute_difference_as_percent_of_the_mean_size": 1.9, "mean_absolute_difference_in_changes_between_members_as_percent_of_their_mean_size": 8.4}, "optB88-vdW against rev-vdW-DF2": {"on_each_member's_sign": {"agree": 3, "disagree": 0}, "on_each_pair's_order": {"agree": 3, "disagree": 0}, "mean_difference": -0.00333, "mean_absolute_difference_as_percent_of_the_mean_size": 0.6, "mean_absolute_difference_in_changes_between_members_as_percent_of_their_mean_size": 2.4}, "BEEF-vdW against rev-vdW-DF2": {"on_each_member's_sign": {"agree": 3, "disagree": 0}, "on_each_pair's_order": {"agree": 2, "disagree": 0, "too_close_to_tell": 1}, "mean_difference": 0.0567, "mean_absolute_difference_as_percent_of_the_mean_size": 3.2, "mean_absolute_difference_in_changes_between_members_as_percent_of_their_mean_size": 4.8}}}]}